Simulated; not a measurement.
{"title": "Diffusion of F through CoSi, as an interstitial", "series": ["F in silicides, between the sites", "Light impurities in CoSi, between the sites"], "method": "Plane-wave PAW DFT in VASP 6.6.1, in a neutral periodic cell of the ideal crystal, of fixed size, with no spin–orbit coupling. The supercells have no spin, though PBEsol tested the guest's main structures for a moment. The learned potentials PET-MAD-S 1.6 and PET-OMAD-S 1.0 proposed structures and shaped the optimiser's steps, and give none of the values. r²SCAN relaxed them with quicker settings: a coarse 2×2×2 k-mesh, a smearing of 0.2 eV, a cutoff of 400 eV, and softer PAW datasets, some with fewer semicore shells. Those also gave the guest's force constants, by central differences with the host held still. Its final energies are single points at 500 eV, with the recommended or harder datasets, on a 5×5×5 mesh in the coarse mesh's density (Harris's energy), extrapolated from a smearing of 0.1 eV to none. For those each structure was given any symmetry that it had within 0.1 Å, and stretched to those datasets' lattice, which was relaxed at 800 eV. r²SCAN+rVV10, PBEsol and RPBE gave single points at those structures on the coarse mesh, stretched to each one's own lattice (for r²SCAN+rVV10 only to first order, by the pressure), and take r²SCAN's correction for the mesh and its force constants. Each relaxed its own gases and elements.", "search": "Between them the potentials found 9 forms and tried 59 paths. r²SCAN's runs on those that could matter numbered 10 for single points, 1 for relaxations and 3 for searches for saddles. Each new saddle that converged was followed down to its ends. Twenty random cases were searched again, harder and from another seed but with the same potentials. They gave no path that was over 0.02 eV (1%) lower. The guest may push out a host atom that stays near, but the crystal has no other defect. In a real film, grain boundaries are often much faster than the lattice.", "definitions": "A migration barrier is the highest saddle of the lowest path found on which the guest can travel without end in those directions, over its lowest form. Directions are on the conventional cell's three axes. The diffusivity is a lone interstitial's, from harmonic transition-state theory for each hop found, summed over the crystal's network of them. It counts only the guest's own vibrations, and leaves out the host's, tunnelling, recrossing, expansion, melting and changes of phase. The activation energy and D₀ are those of the tangent to ln D against 1/kT. The permeability is the interstitials' steady flux times a film's thickness, with 1 bar of each named gas on one side and no guest on the other. It assumes a dilute solution, surfaces in equilibrium with the gases, and that no compound of the guest forms, so under a reactive gas it's only a coefficient, to be scaled down to the guest's real activity. A relaxation volume is the defect's swelling of the crystal at a fixed shape: the rise in the cell's pressure times its volume, over the bulk modulus for an even scaling of the perfect crystal. A free crystal's can differ much where the crystal is anisotropic or its atoms shift under pressure, and a small one even in sign. The strain energy is roughly what the even swelling would release, and hasn't been taken off.", "known_errors": "We found no sound measurement for this sort of guest and host, so these values are unchecked. In tests, a still finer mesh moved barriers by up to 0.04 eV (3%) in eight cases, harder datasets at 600 eV by up to 0.01 eV (1%) in six, and a self-consistent density by as much in five. The fine mesh's own correction can be 0.2 eV (about 10%), so the path that the coarse one chose may not be quite the lowest. The cell's size wasn't tested. Relaxation volumes come from the coarse mesh, and were up to 12% off for five interstitials, and probably about 20% for copper's vacancy, though one doubtful test gave 50%. A hop that seemed to lie well under the highest had only one single point, which can miss its top.", "host": {"name": "CoSi", "structure": "FeSi type", "space_group": "P2_13 (198)", "r²SCAN lattice constants, Å": [4.384, 4.384, 4.384], "r²SCAN bulk modulus, under a uniform stretch with no relaxation, GPa": 252, "supercell": "128 sites, about 12 Å or more from their images", "formation energy, eV per atom": {"r²SCAN": -0.51, "r²SCAN+rVV10": -0.53, "PBEsol": -0.74, "RPBE": -0.56}, "r²SCAN mean Bader charges, e": {"Co": -0.54, "Si": 0.54}}, "values": {"migration barrier in all three dimensions, eV": {"static": {"r²SCAN+rVV10": 0.64, "PBEsol": 0.52, "RPBE": 0.51}, "with zero-point energies": {"r²SCAN": 0.62, "r²SCAN+rVV10": 0.61, "PBEsol": 0.49, "RPBE": 0.49}}, "diffusivity": {"log₁₀ D, with D in m²/s": {"100 °C": {"r²SCAN": -14.8, "r²SCAN+rVV10": -14.8, "PBEsol": -13.5, "RPBE": -13.3}, "400 °C": {"r²SCAN": -11.0, "r²SCAN+rVV10": -11.0, "PBEsol": -10.4, "RPBE": -10.2}, "800 °C": {"r²SCAN": -9.2, "r²SCAN+rVV10": -9.2, "PBEsol": -8.9, "RPBE": -8.7}}, "activation energy at 400 °C, eV": {"r²SCAN": 0.64, "r²SCAN+rVV10": 0.64, "PBEsol": 0.53, "RPBE": 0.52}, "log₁₀ D₀ at 400 °C, with D₀ in m²/s": {"r²SCAN": -6.2, "r²SCAN+rVV10": -6.2, "PBEsol": -6.5, "RPBE": -6.3}}, "log₁₀ of the permeability, in atoms m⁻¹ s⁻¹": {"under F₂": {"100 °C": {"r²SCAN": -29.2, "r²SCAN+rVV10": -28.8, "PBEsol": -27.9, "RPBE": -29.0}, "400 °C": {"r²SCAN+rVV10": -7.7, "PBEsol": -7.4, "RPBE": -7.9}, "800 °C": {"r²SCAN": 1.9, "r²SCAN+rVV10": 2.1, "PBEsol": 2.3, "RPBE": 2.0}}, "under HF and H₂": {"100 °C": {"r²SCAN": -66.7, "r²SCAN+rVV10": -66.2, "PBEsol": -65.0, "RPBE": -64.7}, "400 °C": {"r²SCAN+rVV10": -28.6, "PBEsol": -28.1, "RPBE": -27.8}, "800 °C": {"r²SCAN": -11.3, "r²SCAN+rVV10": -11.1, "PBEsol": -10.8, "RPBE": -10.6}}}}, "the lowest form, in r²SCAN": {"form": "The guest lies 1.19 Å from the nearest site, which is one of Si.", "guest's nearest atoms' distances, Å": {"Si": [1.71, 2.02], "Co": [1.89, 1.96]}, "guest's Bader charge, e": -0.96, "guest's Bader volume, Å³": 7.6, "quanta of the guest's vibrations, meV": [32, 53, 64], "relaxation volume, Å³": 14.4, "strain energy of the fixed cell, eV": 0.12, "atoms around the guest (x y z from it, Å)": "Si -1.18 -0.61 -1.08; Co 1.73 -0.73 0.17; Co -0.88 0.37 1.72; Si 0.52 1.95 0.10; Co -1.74 1.75 -0.83; Si 1.45 0.29 -2.17; Si 1.44 0.29 2.30; Si 0.62 -2.73 0.08; Co 0.54 -1.85 -2.09; Si -1.62 -1.86 1.50; Co 0.56 -1.84 2.34; Co -2.98 -0.53 0.17; Co -0.75 0.36 -3.01; Co 2.67 1.63 -0.76; Co -1.65 -2.75 -0.77; Si -1.64 2.50 1.46; Co 0.55 2.56 -2.07; Co 0.55 2.53 2.31"}, "the highest saddle for travel in all three dimensions, in r²SCAN": {"on a hop in which": "the guest moves 2.29 Å", "form": "The guest lies 1.37 Å from the nearest site, which is one of Si.", "guest's nearest atoms' distances, Å": {"Si": [1.76, 1.8], "Co": [1.99, 2.0]}, "guest's Bader charge, e": -1.01, "guest's Bader volume, Å³": 7.8, "quanta of the guest's vibrations across the path, meV": [45, 51], "relaxation volume, Å³": 15.2, "strain energy of the fixed cell, eV": 0.14, "atoms around the guest (x y z from it, Å)": "Si -1.34 1.09 -0.36; Si 0.70 -1.39 0.90; Co 1.48 1.09 0.75; Co 0.44 -0.36 -1.92; Co -2.04 -1.28 -0.32; Si -1.83 -0.36 1.99; Si 1.25 1.83 -1.67; Co -0.99 1.89 1.90; Co 2.58 -1.24 -0.29; Co 0.38 -0.33 2.86; Si -1.82 -0.38 -2.44; Co -0.95 1.86 -2.44; Si 1.21 -2.53 -1.64; Si 0.39 3.17 0.58; Co -0.94 -2.50 1.90; Si 2.65 -0.33 2.01; Co -3.23 0.95 0.66; Si -0.99 -3.34 -0.25"}, "path": {"about": "These hops can be repeated without end, with any steps between forms that differ by under 0.35 Å, which are taken to have no barrier and aren't listed. Energies here are r²SCAN's with the quicker settings, which can be 0.1 eV or more off, over form A, which is the lowest. A form with no energy wasn't fully relaxed in DFT, and its shape may be a learned potential's.", "forms": {"A": {"energy, eV": 0.0, "form": "The guest lies 1.19 Å from the nearest site, which is one of Si.", "guest's nearest atoms' distances, Å": {"Si": [1.71, 2.02], "Co": [1.89, 1.96]}}}, "hops": [{"from": "A", "to": "A", "in which": "the guest moves 1.65 Å", "top, eV": 0.44}, {"from": "A", "to": "A", "in which": "the guest moves 2.41 Å", "top, eV": 0.63}]}, "run_times": ["a perfect crystal, relaxed in r²SCAN in VASP, 4 runs (2 to 8 atoms): 74 to 259 s each on 32 vCPUs (AMD EPYC, Intel Xeon).", "a perfect crystal, relaxed in PBEsol in VASP, 3 runs (2 to 8 atoms): 35 to 140 s each on 32 vCPUs (AMD EPYC, Intel Xeon).", "a perfect crystal, relaxed in RPBE in VASP, 3 runs (2 to 8 atoms): 33 to 172 s each on 32 vCPUs (AMD EPYC, Intel Xeon).", "a perfect crystal, relaxed in r²SCAN+rVV10 in VASP, 3 runs (2 to 8 atoms): 77 to 322 s each on 32 vCPUs (AMD EPYC, Intel Xeon).", "a reference gas, relaxed in r²SCAN in VASP, with its vibrations, 3 runs (2 atoms): 197 to 355 s each on 16 vCPUs (AMD EPYC, Intel Xeon).", "a reference gas, relaxed in PBEsol in VASP, with its vibrations, 3 runs (2 atoms): 142 to 195 s each on 16 vCPUs (AMD EPYC, Intel Xeon).", "a reference gas, relaxed in RPBE in VASP, with its vibrations, 3 runs (2 atoms): 90 to 153 s each on 16 vCPUs (AMD EPYC).", "a reference gas, relaxed in r²SCAN+rVV10 in VASP, with its vibrations, 3 runs (2 atoms): 550 to 829 s each on 16 vCPUs (AMD EPYC).", "single points in r²SCAN and r²SCAN+rVV10 in VASP, with Bader charges by critic2, and r²SCAN's levels on the fine mesh, 5 runs (128 to 129 atoms): 3,190 to 14,835 s each on 32 vCPUs (AMD EPYC).", "a PBEsol single point in VASP, on the coarse mesh, 5 runs (128 to 129 atoms): 780 to 1,395 s each on 16 vCPUs (AMD EPYC).", "a RPBE single point in VASP, on the coarse mesh, 5 runs (128 to 129 atoms): 923 to 1,706 s each on 16 vCPUs (AMD EPYC, Intel Xeon).", "a search for forms and paths with the learned potential PET-MAD-S 1.6, which only proposes structures (129 atoms): 1,673 s on 8 vCPUs (AMD EPYC).", "a search for forms and paths with the learned potential PET-OMAD-S 1.0, which only proposes structures (129 atoms): 867 s on 8 vCPUs (AMD EPYC).", "the choice of the next runs, with any further paths from the learned potential PET-MAD-S 1.6, 4 runs: 2 to 3 s each on 4 vCPUs (AMD EPYC, Intel Xeon).", "a r²SCAN single point in VASP, to screen a proposed structure, 10 runs (129 atoms): 1,044 to 1,621 s each on 16 vCPUs (AMD EPYC, Intel Xeon).", "a r²SCAN relaxation in VASP, with the guest's force constants (129 atoms): 4,229 s on 32 vCPUs (AMD EPYC).", "a r²SCAN search for a saddle in VASP, with the guest's force constants and a descent to its ends, 3 runs (129 atoms): 10,649 to 18,488 s each on 32 vCPUs (AMD EPYC, Intel Xeon).", "PBEsol single points in VASP, with and without spin, 2 runs (129 atoms): 3,412 to 3,743 s each on 16 vCPUs (AMD EPYC)."]}